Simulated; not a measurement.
{"series": "The size of Na on a site of Ga in crystals with a gap, at the charge -2", "what_changes": "the host", "about": "These values are gathered from the members' own records, and the series may have further members that aren't given here. A pair of members is compared in the methods that have both. The methods disagree on it if two put it in opposite orders, each by more than any stated margin, and it's otherwise too close to tell if one is within that margin. Signs are counted likewise. A percentage is null where the mean size is within the margin. Agreement between methods doesn't show that they're right.", "quantities": [{"quantity": "the relaxation volume with the Fermi level tied to the valence band's edge, in Å³", "methods_and_checks": ["Plane-wave PAW DFT, from supercells' stresses, with each method on its own lattice. Against measurements, and as a share of their mean size, HSE06 missed the volumes of 12 dopants in Si, Ge, GaAs and diamond by 20% on average, the pressure shifts of 16 levels in Si, Ge, GaAs and InP by 19%, and the traceless dipoles of 6 defects in Si and diamond by 26%, with every clear sign right. Most of those levels' shifts are largely the band's own. No other host was checked, and so no oxide or nitride."], "members": [{"member": "wurtzite GaN", "HSE06": 8.7, "DD-r²SCAN": 8.3, "r²SCAN": 8.1}, {"member": "zinc-blende GaAs", "HSE06": 14.6, "DD-r²SCAN": 14.3, "r²SCAN": 14.2}, {"member": "β-Ga2O3", "HSE06": 9.6, "DD-r²SCAN": 8.9, "r²SCAN": 9.4, "HSEsol": 8.9}], "agreement": {"margin": 0.7, "all methods": {"on_each_member's_sign": {"agree": 3, "disagree": 0}, "on_each_pair's_order": {"agree": 2, "disagree": 0, "too_close_to_tell": 1}}, "DD-r²SCAN against HSE06": {"on_each_member's_sign": {"agree": 3, "disagree": 0}, "on_each_pair's_order": {"agree": 2, "disagree": 0, "too_close_to_tell": 1}, "mean_difference": -0.467, "mean_absolute_difference_as_percent_of_the_mean_size": 4.3, "mean_absolute_difference_in_changes_between_members_as_percent_of_their_mean_size": 6.8}, "r²SCAN against HSE06": {"on_each_member's_sign": {"agree": 3, "disagree": 0}, "on_each_pair's_order": {"agree": 3, "disagree": 0}, "mean_difference": -0.4, "mean_absolute_difference_as_percent_of_the_mean_size": 3.6, "mean_absolute_difference_in_changes_between_members_as_percent_of_their_mean_size": 6.8}}}]}